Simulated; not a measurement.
{"series": "Diffusion of As along interfaces of Cu (fcc)", "what_changes": "the liner or cap", "about": "These values are gathered from the members' own records, and the series may have further members that aren't given here. A pair of members is compared in the methods that have both. The methods disagree on it if two put it in opposite orders, each by more than any stated margin, and it's otherwise too close to tell if one is within that margin. Signs are counted likewise. A percentage is null where the mean size is within the margin. Agreement between methods doesn't show that they're right.", "quantities": [{"quantity": "activation energy in the easiest direction, in eV", "methods_and_checks": ["r²SCAN forms and saddles in the DFT code, from a learned potential's search, with the other methods as single points on those structures, scaled to their own lattices. They're at 0 K, with one defect in a small periodic cell. Each activation energy counts from the lowest state in its own cell, so an interface that binds the mover can have a higher one than the crystal and still carry more. H, B, C, N and O were made to travel only as interstitials. Guests weren't tried inside the liner or cap. This sort missed its lab check, of activation energies along wires' interfaces. Differences between liners or caps were off by 0.39 eV, or 128% of their measured size. Real liners and caps are often amorphous, and ours are crystals."], "members": [{"member": "coincidence interface of Cu(111) with N-terminated TiN(111)", "r²SCAN": 1.24, "PBEsol": 1.49, "RPBE": 0.69}, {"member": "coincidence interface of Cu(111) with N-terminated WC-type TaN(0001)", "r²SCAN": 1.41, "PBEsol": 1.53, "RPBE": 1.3}, {"member": "coincidence interface of Cu(111) with Ru(0001)", "note": "This cell has three times the area of our usual one for this interface, in which a defect can join its own image, so other movers' values in that one aren't strictly comparable.", "r²SCAN": 1.37, "PBEsol": 1.49, "RPBE": 1.24}, {"member": "coincidence interface of Cu(111) with Si-terminated 3C-SiC(111)", "r²SCAN": 2.19, "PBEsol": 2.18, "RPBE": 1.88}, {"member": "coincidence interface of Cu(111) with Ta-terminated WC-type TaN(0001)", "note": "For As in place of Cu, with one Cu vacancy, at the interface: in this narrow cell it can travel through its periodic image, by a closed row of displaced atoms or by leaving a part of itself behind, which is no lone defect's route. Such forms, and the hops whose proposed paths do so, were set aside. ", "r²SCAN": 1.15, "PBEsol": 1.28, "RPBE": 1.0}, {"member": "coincidence interface of Cu(111) with Ti-terminated TiN(111)", "r²SCAN": 1.2, "PBEsol": 1.35, "RPBE": 1.09}, {"member": "coincidence interface of Cu(111) with bcc Ta(110)", "note": "For As in place of Cu, with one Cu vacancy, at the interface: in this narrow cell it can travel through its periodic image, by a closed row of displaced atoms or by leaving a part of itself behind, which is no lone defect's route. Such forms, and the hops whose proposed paths do so, were set aside. ", "r²SCAN": 1.47, "PBEsol": 1.56, "RPBE": 1.31}, {"member": "coincidence interface of Cu(111) with β-Si3N4(0001)", "r²SCAN": 1.69, "PBEsol": 1.81, "RPBE": 1.5}], "agreement": {"margin": 0.05, "all methods": {"on_each_member's_sign": {"agree": 8, "disagree": 0}, "on_each_pair's_order": {"agree": 21, "disagree": 2, "too_close_to_tell": 5}}, "PBEsol against r²SCAN": {"on_each_member's_sign": {"agree": 8, "disagree": 0}, "on_each_pair's_order": {"agree": 22, "disagree": 0, "too_close_to_tell": 6}, "mean_difference": 0.121, "mean_absolute_difference_as_percent_of_the_mean_size": 8.4, "mean_absolute_difference_in_changes_between_members_as_percent_of_their_mean_size": 20.6}, "RPBE against r²SCAN": {"on_each_member's_sign": {"agree": 8, "disagree": 0}, "on_each_pair's_order": {"agree": 23, "disagree": 1, "too_close_to_tell": 4}, "mean_difference": -0.214, "mean_absolute_difference_as_percent_of_the_mean_size": 14.6, "mean_absolute_difference_in_changes_between_members_as_percent_of_their_mean_size": 40.8}}}, {"quantity": "segregation energy of the lowest state, in eV (negative where it's bound)", "methods_and_checks": ["r²SCAN forms and saddles in the DFT code, from a learned potential's search, with the other methods as single points on those structures, scaled to their own lattices. They're at 0 K, with one defect in a small periodic cell. Each activation energy counts from the lowest state in its own cell, so an interface that binds the mover can have a higher one than the crystal and still carry more. H, B, C, N and O were made to travel only as interstitials. Guests weren't tried inside the liner or cap. This sort missed its lab check, of activation energies along wires' interfaces. Differences between liners or caps were off by 0.39 eV, or 128% of their measured size. Real liners and caps are often amorphous, and ours are crystals."], "members": [{"member": "coincidence interface of Cu(111) with N-terminated TiN(111)", "r²SCAN": 0.0, "PBEsol": 0.07, "RPBE": -0.06}, {"member": "coincidence interface of Cu(111) with N-terminated WC-type TaN(0001)", "r²SCAN": 0.08, "PBEsol": 0.02, "RPBE": -0.01}, {"member": "coincidence interface of Cu(111) with Ru(0001)", "note": "This cell has three times the area of our usual one for this interface, in which a defect can join its own image, so other movers' values in that one aren't strictly comparable.", "r²SCAN": -0.41, "PBEsol": -0.41}, {"member": "coincidence interface of Cu(111) with Si-terminated 3C-SiC(111)", "r²SCAN": -0.85, "PBEsol": -0.68, "RPBE": -0.73}, {"member": "coincidence interface of Cu(111) with Ta-terminated WC-type TaN(0001)", "note": "For As in place of Cu, with one Cu vacancy, at the interface: in this narrow cell it can travel through its periodic image, by a closed row of displaced atoms or by leaving a part of itself behind, which is no lone defect's route. Such forms, and the hops whose proposed paths do so, were set aside. ", "r²SCAN": -0.51, "PBEsol": -0.47, "RPBE": -0.48}, {"member": "coincidence interface of Cu(111) with Ti-terminated TiN(111)", "r²SCAN": -0.73, "PBEsol": -0.71, "RPBE": -0.67}, {"member": "coincidence interface of Cu(111) with bcc Ta(110)", "note": "For As in place of Cu, with one Cu vacancy, at the interface: in this narrow cell it can travel through its periodic image, by a closed row of displaced atoms or by leaving a part of itself behind, which is no lone defect's route. Such forms, and the hops whose proposed paths do so, were set aside. ", "r²SCAN": -0.64, "PBEsol": -0.55, "RPBE": -0.6}, {"member": "coincidence interface of Cu(111) with β-Si3N4(0001)", "r²SCAN": -0.56, "PBEsol": -0.51, "RPBE": -0.46}]}, {"quantity": "activation energy in the easiest direction less the perfect crystal's, in eV", "methods_and_checks": ["r²SCAN forms and saddles in the DFT code, from a learned potential's search, with the other methods as single points on those structures, scaled to their own lattices. They're at 0 K, with one defect in a small periodic cell. Each activation energy counts from the lowest state in its own cell, so an interface that binds the mover can have a higher one than the crystal and still carry more. H, B, C, N and O were made to travel only as interstitials. Guests weren't tried inside the liner or cap. This sort missed its lab check, of activation energies along wires' interfaces. Differences between liners or caps were off by 0.39 eV, or 128% of their measured size. Real liners and caps are often amorphous, and ours are crystals."], "members": [{"member": "coincidence interface of Cu(111) with N-terminated TiN(111)", "r²SCAN": -0.39, "PBEsol": -0.29, "RPBE": -0.74}, {"member": "coincidence interface of Cu(111) with N-terminated WC-type TaN(0001)", "r²SCAN": -0.23, "PBEsol": -0.25, "RPBE": -0.14}, {"member": "coincidence interface of Cu(111) with Ru(0001)", "note": "This cell has three times the area of our usual one for this interface, in which a defect can join its own image, so other movers' values in that one aren't strictly comparable.", "r²SCAN": -0.27, "PBEsol": -0.28, "RPBE": -0.19}, {"member": "coincidence interface of Cu(111) with Si-terminated 3C-SiC(111)", "r²SCAN": 0.56, "PBEsol": 0.41, "RPBE": 0.45}, {"member": "coincidence interface of Cu(111) with Ta-terminated WC-type TaN(0001)", "note": "For As in place of Cu, with one Cu vacancy, at the interface: in this narrow cell it can travel through its periodic image, by a closed row of displaced atoms or by leaving a part of itself behind, which is no lone defect's route. Such forms, and the hops whose proposed paths do so, were set aside. ", "r²SCAN": -0.49, "PBEsol": -0.5, "RPBE": -0.44}, {"member": "coincidence interface of Cu(111) with Ti-terminated TiN(111)"}, {"member": "coincidence interface of Cu(111) with bcc Ta(110)", "note": "For As in place of Cu, with one Cu vacancy, at the interface: in this narrow cell it can travel through its periodic image, by a closed row of displaced atoms or by leaving a part of itself behind, which is no lone defect's route. Such forms, and the hops whose proposed paths do so, were set aside. ", "r²SCAN": -0.17, "PBEsol": -0.21, "RPBE": -0.11}, {"member": "coincidence interface of Cu(111) with β-Si3N4(0001)", "r²SCAN": 0.05, "PBEsol": 0.03, "RPBE": 0.07}]}, {"quantity": "activation energy of that mover's dilute flux in the easiest direction less the perfect crystal's, in eV (with the segregation energy counted)", "methods_and_checks": ["r²SCAN forms and saddles in the DFT code, from a learned potential's search, with the other methods as single points on those structures, scaled to their own lattices. They're at 0 K, with one defect in a small periodic cell. Each activation energy counts from the lowest state in its own cell, so an interface that binds the mover can have a higher one than the crystal and still carry more. H, B, C, N and O were made to travel only as interstitials. Guests weren't tried inside the liner or cap. This sort missed its lab check, of activation energies along wires' interfaces. Differences between liners or caps were off by 0.39 eV, or 128% of their measured size. Real liners and caps are often amorphous, and ours are crystals."], "members": [{"member": "coincidence interface of Cu(111) with N-terminated TiN(111)", "r²SCAN": -0.4, "PBEsol": -0.22, "RPBE": -0.81}, {"member": "coincidence interface of Cu(111) with N-terminated WC-type TaN(0001)", "r²SCAN": -0.15, "PBEsol": -0.23, "RPBE": -0.14}, {"member": "coincidence interface of Cu(111) with Ru(0001)", "note": "This cell has three times the area of our usual one for this interface, in which a defect can join its own image, so other movers' values in that one aren't strictly comparable.", "r²SCAN": -0.68, "PBEsol": -0.7, "RPBE": -0.62}, {"member": "coincidence interface of Cu(111) with Si-terminated 3C-SiC(111)", "r²SCAN": -0.3, "PBEsol": -0.27, "RPBE": -0.28}, {"member": "coincidence interface of Cu(111) with Ta-terminated WC-type TaN(0001)", "note": "For As in place of Cu, with one Cu vacancy, at the interface: in this narrow cell it can travel through its periodic image, by a closed row of displaced atoms or by leaving a part of itself behind, which is no lone defect's route. Such forms, and the hops whose proposed paths do so, were set aside. ", "r²SCAN": -1.01, "PBEsol": -0.97, "RPBE": -0.91}, {"member": "coincidence interface of Cu(111) with Ti-terminated TiN(111)", "r²SCAN": -1.17, "PBEsol": -1.14, "RPBE": -1.01}, {"member": "coincidence interface of Cu(111) with bcc Ta(110)", "note": "For As in place of Cu, with one Cu vacancy, at the interface: in this narrow cell it can travel through its periodic image, by a closed row of displaced atoms or by leaving a part of itself behind, which is no lone defect's route. Such forms, and the hops whose proposed paths do so, were set aside. ", "r²SCAN": -0.81, "PBEsol": -0.76, "RPBE": -0.72}, {"member": "coincidence interface of Cu(111) with β-Si3N4(0001)", "r²SCAN": -0.51, "PBEsol": -0.48, "RPBE": -0.39}], "agreement": {"margin": 0.05, "all methods": {"on_each_member's_sign": {"agree": 8, "disagree": 0}, "on_each_pair's_order": {"agree": 22, "disagree": 3, "too_close_to_tell": 3}}, "PBEsol against r²SCAN": {"on_each_member's_sign": {"agree": 8, "disagree": 0}, "on_each_pair's_order": {"agree": 25, "disagree": 0, "too_close_to_tell": 3}, "mean_difference": 0.0325, "mean_absolute_difference_as_percent_of_the_mean_size": 9.1, "mean_absolute_difference_in_changes_between_members_as_percent_of_their_mean_size": 18.2}, "RPBE against r²SCAN": {"on_each_member's_sign": {"agree": 8, "disagree": 0}, "on_each_pair's_order": {"agree": 25, "disagree": 3}, "mean_difference": 0.0187, "mean_absolute_difference_as_percent_of_the_mean_size": 19.3, "mean_absolute_difference_in_changes_between_members_as_percent_of_their_mean_size": 39.8}}}]}